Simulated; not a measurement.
{"formula": "LaGd3V4O16", "space_group": "C222", "property": "Bader charges", "method": {"name": "r²SCAN, with Bader's analysis of the density", "program": "our DFT code", "known_error": "In our tests on over 100 crystals, our DFT code's and VASP's mean charges of an element differed by 0.01 e in the median, and by about 0.3 e at most, in perchlorates, where our DFT code's match a calculation with all the electrons."}, "notes": ["A Bader charge is not an oxidation state: in a salt it's usually smaller, and in an alloy it also counts how the atoms share the space.", "Our own script averages the atoms' charges, and gives any maximum of the density on a bond between two like atoms of a non-metal or metalloid to those atoms.", "The remaining notes are on the crystal's structure and ground state.", "In a wide-gap oxide of Ti, V, Nb, Ta, Mo or W, the gap in r²SCAN is typically 0 to 15% below the measured edge of absorption, by our tests.", "r²SCAN can choose the wrong magnetic order, or give one to a crystal that really has none."], "caution": "The crystal's structure or ground state is in some doubt; see the notes after the results.", "structure": {"cell": {"a": 6.395, "b": 10.269, "c": 10.31}, "sites": [["La", "2a", 0, 0, 0], ["Gd", "2c", 0.5, 0, 0.5], ["Gd", "4k", 0.25, 0.25, 0.2538], ["V", "2b", 0, 0.5, 0], ["V", "2d", 0, 0, 0.5], ["V", "4k", 0.25, 0.25, 0.7427], ["O", "8l", 0.0771, 0.1618, 0.8329], ["O", "8l", 0.0783, 0.3416, 0.654], ["O", "8l", 0.1658, 0.4076, 0.0919], ["O", "8l", 0.1705, 0.0907, 0.4095]], "relaxed_in": "r²SCAN", "starting_structure": "a guess, made by putting other elements into another crystal's structure, and relaxing or resizing it with learned potentials"}, "values": {"mean_charges_e": {"La": 2.25, "Gd": 2.26, "V": 2.26, "O": -1.13}, "mean_basin_volumes_Å3": {"La": 17.4, "Gd": 14.1, "V": 7.5, "O": 15.6}}, "ground_state": {"method": "r²SCAN", "program": "our DFT code", "energy_above_hull_meV_per_atom": 5, "magnetic_order": "ferrimagnetic", "kind_of_order_is_decided_in_this_method": false}, "notes_on_the_results": {"notes": ["The remaining notes are on the crystal's structure and ground state.", "The magnetic order is undecided, since the lowest states are too close to rank with confidence."]}, "run_times": {"this_property": ["Our DFT code, r²SCAN single point with Bader charges (24 atoms, 120 k-points, spin-polarised): 78 s on 16 vCPUs (Intel Xeon)."]}}